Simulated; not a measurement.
{"material": "P6₃/mmc C(0001) on Pnma Sr₂Si(001)", "family": "metals on semiconductors and insulators", "design": {"substrate": "Sr2Si", "film": "C P6_3/mmc", "fit": 1}, "method": "One abrupt interface between two stoichiometric slabs in vacuum, at 0 K, with the film strained to the substrate. Indices are on the axes of each space group's standard setting. Each crystal was relaxed beforehand in r²SCAN+rVV10 in VASP. The learned potential PET-MAD ranked its faces and endings, and with D3 chose the arrangement, and but for magnetic metals and some other magnets set the film's thinning and inner displacements and each slab's far face, which DFT holds as they are. r²SCAN+rVV10 in our DFT code (PAW, 480 eV, dipole correction) relaxed up to 6 Å on each side of the interface, and the same atoms of each slab alone, for up to three pairs of endings. The values are those of the pair with the highest work of separation less the cost of its two cuts, which is the potential's less what the bare slabs gain in DFT. Band edges are those of the unstrained bulk crystals in HSE06, plus any spin–orbit shift from r²SCAN in VASP, lined up by the atoms' potentials in each slab's middle, and followed to the interface along any field there.", "check_against_measurements": {"summary": "The barriers were compared with published measurements on 249 pairs, whatever face was measured and with a pair's two barriers related by its measured gap, and were 0.45 eV off for electrons and 0.53 for holes (root mean square), with the largest misses on wide gaps. Their differences between two substrates under one metal beat predicting none, though for electrons only narrowly without the gaps of over 5 eV, but those between two metals on one substrate didn't: they were 0.44 eV off against 0.38, though 70% of those measured at 0.2 eV or more had the right sign. The works were compared with those of 62 pairs, mostly from liquid drops on ceramics or glass and then raised by 28% (the median by which the solid metals' calculated surface energies exceed their liquids' measured surface tensions), and were 0.76 J/m² too high on average, most of all on nitrides, SiC and diamond, and their differences were worse than predicting none (1.04 against 0.54 J/m²). The dipole is unchecked. Where two metals' barriers were calculated to differ by 0.65 eV or more, the measured difference was typically a third of that, so a ranking of metals is the calculation's, and may not hold in real contacts. The 25 electron barriers that were calculated at 0.6 eV or less, with 1.5 eV or more for holes, were 0.5 eV too low on average. About a fifth of the library was added after this comparison: most of its magnets, ordered alloys and semimetals, every crystal of over 24 atoms, and those with Pr, Nd or a noble gas. Eleven electron barriers with those metals, seven of them Cr's, were then 0.77 eV off, or 0.43 without Cr on BN, which was 2.2 eV too low. Three more were stopped unfinished.", "properties": {"electron barrier": {"bar": "missed, with an error in a change of substrate of 0.63 eV, against a bar of 0.40 and 1.31 for predicting no change", "least_change_taken_as_resolved": "0.65 eV"}, "hole barrier": {"bar": "missed, with an error in a change of substrate of 0.80 eV, against a bar of 0.40 and 1.71 for predicting no change", "least_change_taken_as_resolved": "0.8 eV"}}, "failed": {"a barrier's change between two metals on one substrate": "an error of 0.44 eV, against a bar of 0.40 and 0.38 for predicting no change", "work of separation": "an error in a change of 1.04 J/m², against a bar of 0.45 and 0.54 for predicting no change"}}, "known_limit": "Against measurements of liquid metals on crystals with a gap, this method's works of separation did worse than predicting no change. They are those of ideal, clean faces, and can be many times the measured ones, above all on diamond, SiC and nitrides.", "warnings": ["Nothing tests how far the two crystals would react in time, or whether this interface could be grown. Other faces, endings or oxygen contents can give very different values."], "caution": "Some of these results are doubtful; see the notes after them.", "substrate": {"formula": "Sr2Si", "space_group": "Pnma", "lattice_lengths_A": [8.091, 5.12, 9.56], "face": "(001)", "cells_in_the_ending": 1, "outer_planes_before_relaxing": "Sr, SrSi at 0.8 Å, SrSi at 2.5 Å", "on_the_relaxed_bare_face": "each element's outermost atom lies at a depth of 0.0 Å for Sr and 0.8 Å for Si", "hse06_gap_eV": 0.79, "r2scan_rvv10_gap_without_spin_orbit_coupling_eV": 0.59, "spin_orbit_coupling_included": true, "bare_ionisation_energy_eV": 2.72, "bare_electron_affinity_eV": 1.93}, "film": {"formula": "C", "space_group": "P6_3/mmc", "lattice_lengths_A": [2.456, 2.456, 6.64], "face": "(0001)", "cells_in_the_ending": 1, "outer_planes_before_relaxing": "C₂, C₂ at 3.3 Å", "note": "The lattice lengths are the unstrained crystal's, and the bare levels the strained film's.", "bare_work_function_eV": 4.17}, "fit": "8 cells of C(0001) on 1 of Sr₂Si(001), with [11-20] along [010], in 41.4 Å² and 94 atoms; the film is strained by +4.2% and −4.9% in the plane and −0.2% along its normal", "values": {"electron_barrier_eV": 0.64, "hole_barrier_eV": 0.15, "work_of_separation_J_per_m2": 0.58, "shortest_distance_across_A": 2.96, "interface_dipole_eV": 1.6}, "standard_errors": {"electron_barrier_eV": 0.2, "hole_barrier_eV": 0.2, "interface_dipole_eV": 0.2}, "definitions": {"electron_barrier_eV": "The substrate's conduction edge less the Fermi level.", "hole_barrier_eV": "The Fermi level less the substrate's valence edge.", "work_of_separation_J_per_m2": "The energy to part the interface into two relaxed slabs, with the film still strained.", "shortest_distance_across_A": "The shortest distance between an atom of the substrate and one of the film.", "interface_dipole_eV": "How far joining raises the film's levels against the substrate's, from where a common vacuum level puts them.", "standard_errors": "Rough allowances for tied endings, a field in a slab, charge in r²SCAN's bands or a semimetal's gap on the k-mesh. They aren't statistical, and leave out the method's own error."}, "search": ["the learned potential PET-MAD, with D3's dispersion, relaxed 32 placings, and has a work of separation of 0.54 J/m² for this one", "Sr₂Si ends, before relaxing and in one cell of its face, in Sr, SrSi at 0.8 Å, SrSi at 2.5 Å", "C ends, before relaxing and in one cell of its face, in C₂, C₂ at 3.3 Å"], "other_endings": [], "bonding": "shortest distance across 2.96 Å (C–Sr, the film's atom first); contacts within 1.17 times their covalent radii and 0.7 Å of both atoms' shortest: C–Sr 16.9 per nm² at 2.96–3.11 Å", "structure": {"cell_A": [[5.12, 0.0, 0.0], [0.0, 8.091, 0.0], [0.0, 0.0, 50.4]], "symbols": "Sr Si Sr Sr Si Sr Sr Si Sr Sr Si Sr Sr Si Sr Sr Si Sr Sr Si Sr Sr Si Sr Sr Si Sr Sr Si Sr C C C C C C C C C C C C C C C C C C C C C C C C C C C C C C C C C C C C C C C C C C C C C C C C C C C C C C C C C C C C C C C C", "substrate_atoms": 30, "positions_from_the_learned_potential_A": [[3.84, 3.73, 7.46], [1.28, 2.08, 8.24], [1.27, 7.06, 8.1], [3.84, 1.16, 9.83], [3.83, 6.07, 9.89], [1.28, 4.01, 10.68], [1.28, 8.0, 12.13], [3.84, 2.05, 12.84], [3.84, 5.27, 13.07], [1.28, 2.82, 14.56], [1.28, 6.04, 14.8], [3.84, 0.15, 15.49], [3.84, 4.2, 16.92], [1.28, 1.99, 17.62], [1.28, 6.86, 17.85], [3.84, 1.23, 19.34], [3.84, 6.1, 19.58], [1.28, 3.89, 20.27], [1.28, 7.94, 21.7], [3.84, 2.05, 22.4], [3.84, 5.27, 22.63], [1.28, 2.82, 24.12], [1.28, 6.04, 24.36], [3.85, 0.08, 25.16], [3.84, 4.03, 26.57], [1.27, 2.02, 27.31], [1.28, 6.92, 27.37], [3.84, 1.0, 29.26], [3.83, 6.05, 28.8], [1.27, 4.31, 29.83], [2.52, 4.18, 42.94], [2.52, 5.55, 42.94], [2.54, 3.88, 39.35], [3.82, 4.53, 39.35], [2.54, 4.92, 35.96], [2.54, 6.29, 36.02], [2.53, 4.33, 32.57], [3.81, 4.98, 32.71], [1.24, 6.2, 42.94], [1.24, 7.57, 42.94], [1.26, 5.9, 39.35], [2.54, 6.56, 39.35], [1.26, 6.95, 35.98], [1.26, 0.22, 35.79], [1.25, 6.37, 32.76], [2.53, 7.02, 32.7], [5.08, 4.18, 42.94], [5.08, 5.55, 42.94], [5.1, 3.88, 39.35], [1.26, 4.53, 39.35], [5.1, 4.92, 35.96], [5.1, 6.29, 36.02], [5.09, 4.33, 32.57], [1.25, 4.98, 32.7], [3.8, 6.2, 42.94], [3.8, 7.57, 42.94], [3.82, 5.9, 39.35], [5.1, 6.56, 39.35], [3.82, 6.95, 35.98], [3.82, 0.22, 35.8], [3.81, 6.36, 32.78], [5.09, 7.02, 32.7], [2.52, 0.13, 42.94], [2.52, 1.5, 42.94], [2.54, 7.92, 39.35], [3.82, 0.49, 39.35], [2.54, 0.88, 35.71], [2.54, 2.25, 35.64], [2.53, 0.28, 32.41], [3.81, 0.94, 32.28], [1.24, 2.15, 42.94], [1.24, 3.52, 42.94], [1.26, 1.86, 39.35], [2.54, 2.51, 39.35], [1.26, 2.91, 35.68], [1.26, 4.27, 35.87], [1.25, 2.32, 32.19], [2.53, 2.98, 32.26], [5.08, 0.13, 42.94], [5.08, 1.5, 42.94], [5.1, 7.92, 39.35], [1.26, 0.49, 39.35], [5.1, 0.88, 35.71], [5.1, 2.25, 35.64], [5.09, 0.28, 32.41], [1.25, 0.94, 32.28], [3.8, 2.15, 42.94], [3.8, 3.52, 42.94], [3.82, 1.86, 39.35], [5.1, 2.51, 39.35], [3.82, 2.91, 35.68], [3.82, 4.27, 35.87], [3.81, 2.32, 32.17], [5.09, 2.98, 32.26]], "relaxed_positions_A": [[3.84, 3.73, 7.46], [1.28, 2.08, 8.24], [1.27, 7.06, 8.1], [3.84, 1.16, 9.83], [3.83, 6.07, 9.89], [1.28, 4.01, 10.68], [1.28, 8.0, 12.13], [3.84, 2.05, 12.84], [3.84, 5.27, 13.07], [1.28, 2.82, 14.56], [1.28, 6.04, 14.8], [3.84, 0.15, 15.49], [3.84, 4.2, 16.92], [1.28, 1.99, 17.62], [1.28, 6.86, 17.85], [3.84, 1.23, 19.34], [3.84, 6.1, 19.58], [1.28, 3.89, 20.27], [1.28, 7.94, 21.7], [3.84, 2.05, 22.4], [3.84, 5.27, 22.63], [1.28, 2.82, 24.12], [1.28, 6.04, 24.36], [3.84, 0.1, 25.1], [3.84, 4.05, 26.51], [1.28, 2.03, 27.31], [1.28, 6.94, 27.36], [3.84, 1.05, 29.24], [3.84, 6.02, 28.86], [1.28, 4.33, 29.79], [2.52, 4.34, 42.8], [2.52, 5.7, 42.8], [2.54, 4.04, 39.21], [3.82, 4.69, 39.21], [2.54, 4.9, 35.94], [2.54, 6.27, 36.0], [2.53, 4.37, 32.54], [3.81, 5.02, 32.66], [1.24, 6.36, 42.8], [1.24, 7.73, 42.8], [1.26, 6.06, 39.21], [2.54, 6.71, 39.21], [1.26, 6.93, 35.96], [1.26, 0.2, 35.81], [1.25, 6.4, 32.73], [2.53, 7.06, 32.66], [5.08, 4.34, 42.8], [5.08, 5.7, 42.8], [5.1, 4.04, 39.21], [1.26, 4.69, 39.21], [5.1, 4.91, 35.94], [5.1, 6.28, 36.0], [5.09, 4.37, 32.54], [1.25, 5.02, 32.67], [3.8, 6.36, 42.8], [3.8, 7.73, 42.8], [3.82, 6.06, 39.21], [5.1, 6.71, 39.21], [3.82, 6.93, 35.96], [3.82, 0.2, 35.81], [3.81, 6.4, 32.75], [5.09, 7.06, 32.66], [2.52, 0.29, 42.8], [2.52, 1.66, 42.8], [2.54, 8.08, 39.21], [3.82, 0.65, 39.21], [2.54, 0.86, 35.73], [2.54, 2.23, 35.68], [2.53, 0.31, 32.38], [3.81, 0.97, 32.25], [1.24, 2.31, 42.8], [1.24, 3.68, 42.8], [1.26, 2.01, 39.21], [2.54, 2.67, 39.21], [1.26, 2.89, 35.71], [1.26, 4.25, 35.87], [1.25, 2.35, 32.18], [2.53, 3.01, 32.25], [5.08, 0.29, 42.8], [5.08, 1.66, 42.8], [5.1, 8.08, 39.21], [1.26, 0.65, 39.21], [5.1, 0.86, 35.73], [5.1, 2.23, 35.68], [5.09, 0.31, 32.38], [1.25, 0.97, 32.25], [3.8, 2.31, 42.8], [3.8, 3.68, 42.8], [3.82, 2.01, 39.21], [5.1, 2.67, 39.21], [3.82, 2.89, 35.71], [3.82, 4.25, 35.87], [3.81, 2.35, 32.16], [5.09, 3.01, 32.25]], "largest_force_eV_per_A": 0.207}, "notes_on_the_results": {"warnings": ["The Fermi level has reached r²SCAN's own valence band, whose carriers hold it back, so the barriers are less sure. The edges are read just behind the relaxed atoms.", "C has few states at its Fermi level, which its faces, strain or doping can therefore move, and it's calculated without spin–orbit coupling. On this k-mesh its slab shows a gap of 0.24 eV, within which that level is unsure, and the standard errors allow half of it."]}, "run_times": ["structure search with the learned potential PET-MAD and D3 (94 atoms): 216 s on 16 vCPUs (Intel Xeon).", "r²SCAN+rVV10 potentials and edges of a bulk crystal in our DFT code (12 atoms): 6 s on 16 vCPUs (AMD EPYC).", "HSE06 band edges of a bulk crystal in our DFT code (12 atoms): 10 s on 16 vCPUs (AMD EPYC).", "r²SCAN+rVV10 relaxation of a slab in our DFT code, 3 runs (30 to 94 atoms): 28 to 229 s each on 16 vCPUs (AMD EPYC, Intel Xeon).", "r²SCAN+rVV10 single point of a slab in our DFT code (94 atoms): 303 s on 60 vCPUs (AMD EPYC).", "r²SCAN+rVV10 single point of a slab in our DFT code, 2 runs (30 to 64 atoms): 64 to 104 s each on 16 vCPUs (AMD EPYC)."]}